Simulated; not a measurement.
{"material": "I4₁/amd ScVO₄(110) on I4/mmm Ca₄Bi₂O(001)", "family": "junctions of semiconductors and insulators", "design": {"substrate": "Ca4Bi2O", "film": "ScVO4", "fit": 1}, "method": "One abrupt interface between two stoichiometric slabs in vacuum, at 0 K, with the film strained to the substrate. Indices are on the axes of each space group's standard setting. Each crystal was relaxed beforehand in r²SCAN+rVV10 in VASP. The learned potential PET-MAD ranked its faces and endings, and with D3 chose the arrangement, and but for magnetic metals and some other magnets set the film's thinning and inner displacements and each slab's far face, which DFT holds as they are. r²SCAN+rVV10 in our DFT code (PAW, 480 eV, dipole correction) relaxed up to 6 Å on each side of the interface, and the same atoms of each slab alone, for up to three pairs of endings. The values are those of the pair with the highest work of separation less the cost of its two cuts, which is the potential's less what the bare slabs gain in DFT. Band edges are those of the unstrained bulk crystals in HSE06, plus any spin–orbit shift from r²SCAN in VASP, lined up by the atoms' potentials in each slab's middle, and followed to the interface along any field there.", "check_against_measurements": {"summary": "The valence offsets were compared with published measurements on 103 pairs, whatever face was measured, and the conduction offsets on 40, many of them derived from measured gaps. They were 0.91 and 0.93 eV off (root mean square). Half of the valence offsets were within 0.38 eV, but 19 missed by over 1 eV, and the worst by 3.9 eV. Sorted afterwards, those with a face that is said to be made neutral by a partly filled plane, or with a warning of a field, did no better than predicting no change, and those with a gap of over 6 eV were about 1.2 eV off. The work and the dipole are unchecked. About a fifth of the library was added after this comparison: most of its magnets, ordered alloys and semimetals, every crystal of over 24 atoms, and those with Pr, Nd or a noble gas.", "properties": {"valence offset": {"bar": "missed, with a mean error in a change of 0.92 eV, against a bar of 0.35 and 1.76 for predicting no change", "least_change_taken_as_resolved": "0.95 eV"}, "conduction offset": {"bar": "missed, with a mean error in a change of 0.70 eV, against a bar of 0.35 and 1.42 for predicting no change", "least_change_taken_as_resolved": "0.95 eV"}}}, "known_limit": "Our DFT code often warns that a k-mesh, which is shifted off Γ, lacks the crystal's symmetry. For 107 bulk crystals with that warning, the HSE06 gaps were within 0.1 eV of VASP's. Its effect on the slabs is untested.", "warnings": ["Nothing tests how far the two crystals would react in time, or whether this interface could be grown. Other faces, endings or oxygen contents can give very different values."], "caution": "Some of these results are doubtful; see the notes after them.", "substrate": {"formula": "Ca4Bi2O", "space_group": "I4/mmm", "lattice_lengths_A": [4.722, 4.722, 16.466], "face": "(001)", "cells_in_the_ending": 1, "outer_planes_before_relaxing": "Ca, Bi at 0.4 Å, Ca₂O at 2.7 Å", "on_the_relaxed_bare_face": "each element's outermost atom lies at a depth of 0.0 Å for Ca, 0.2 Å for Bi and 2.5 Å for O", "hse06_gap_eV": 0.92, "r2scan_rvv10_gap_without_spin_orbit_coupling_eV": 1.15, "spin_orbit_coupling_included": true, "bare_ionisation_energy_eV": 3.53, "bare_electron_affinity_eV": 2.6}, "film": {"formula": "ScVO4", "space_group": "I4_1/amd", "lattice_lengths_A": [6.775, 6.775, 6.118], "face": "(110)", "cells_in_the_ending": 1, "outer_planes_before_relaxing": "O₂, ScV at 0.9 Å, O₂ at 1.9 Å, O₂ at 2.4 Å", "on_the_relaxed_bare_face": "each element's outermost atom lies at a depth of 0.0 Å for O, 0.8 Å for V and 1.2 Å for Sc", "note": "The lattice lengths are the unstrained crystal's, and the bare levels the strained film's.", "hse06_gap_eV": 4.14, "r2scan_rvv10_gap_without_spin_orbit_coupling_eV": 2.99, "spin_orbit_coupling_included": false, "bare_ionisation_energy_eV": 9.5, "bare_electron_affinity_eV": 5.37}, "fit": "3 cells of ScVO₄(110) on 4 of Ca₄Bi₂O(001), with [1-10] along [010], in 89.2 Å² and 228 atoms; the film is strained by +2.9% and −1.4% in the plane and −0.3% along its normal", "values": {"valence_offset_eV": -4.38, "conduction_offset_eV": -1.16, "work_of_separation_J_per_m2": 0.82, "shortest_distance_across_A": 2.28, "interface_dipole_eV": 1.6, "alignment": "a broken gap (type III), with the lower conduction edge in ScVO₄ and the higher valence edge in Ca₄Bi₂O"}, "standard_errors": {"valence_offset_eV": 0.2, "conduction_offset_eV": 0.2, "interface_dipole_eV": 0.2}, "definitions": {"valence_offset_eV": "The film's valence edge less the substrate's.", "conduction_offset_eV": "The film's conduction edge less the substrate's.", "work_of_separation_J_per_m2": "The energy to part the interface into two relaxed slabs, with the film still strained.", "shortest_distance_across_A": "The shortest distance between an atom of the substrate and one of the film.", "interface_dipole_eV": "How far joining raises the film's levels against the substrate's, from where a common vacuum level puts them.", "standard_errors": "Rough allowances for tied endings, a field in a slab, charge in r²SCAN's bands or a semimetal's gap on the k-mesh. They aren't statistical, and leave out the method's own error."}, "search": ["the learned potential PET-MAD, with D3's dispersion, relaxed 32 placings, and has a work of separation of 1.02 J/m² for this one", "Ca₄Bi₂O ends, before relaxing and in one cell of its face, in Ca, Bi at 0.4 Å, Ca₂O at 2.7 Å", "ScVO₄ ends, before relaxing and in one cell of its face, in O₂, ScV at 0.9 Å, O₂ at 1.9 Å, O₂ at 2.4 Å"], "other_endings": [], "bonding": "shortest distance across 2.28 Å (O–Ca, the film's atom first); contacts within 1.17 times their covalent radii and 0.7 Å of both atoms' shortest: O–Ca 6.7 per nm² at 2.28–2.35 Å, V–Bi 1.1 per nm² at 3.11 Å", "structure": {"cell_A": [[-9.444, 0.0, 0.0], [-4.722, -9.444, 0.0], [0.0, 0.0, 56.0]], "symbols": "Ca Bi Ca Ca O Bi Ca Ca Bi Ca Ca O Bi Ca Ca Bi Ca Ca O Bi Ca Ca Bi Ca Ca O Bi Ca Ca Bi Ca Ca O Bi Ca Ca Bi Ca Ca O Bi Ca Ca Bi Ca Ca O Bi Ca Ca Bi Ca Ca O Bi Ca Ca Bi Ca Ca O Bi Ca Ca Bi Ca Ca O Bi Ca Ca Bi Ca Ca O Bi Ca Ca Bi Ca Ca O Bi Ca O O Sc V O O O O Sc V O O O O Sc V O O O O Sc V O O O O Sc V O O O O Sc V O O O O Sc V O O O O Sc V O O O O Sc V O O O O Sc V O O O O Sc V O O O O Sc V O O O O Sc V O O O O Sc V O O O O Sc V O O O O Sc V O O O O Sc V O O O O Sc V O O O O Sc V O O O O Sc V O O O O Sc V O O O O Sc V O O O O Sc V O O O O Sc V O O", "substrate_atoms": 84, "positions_from_the_learned_potential_A": [[-9.45, -4.72, 6.71], [-7.09, -2.36, 6.86], [-7.09, -4.72, 9.24], [-9.44, -2.36, 9.24], [-9.44, -4.72, 9.17], [-7.08, -2.36, 11.56], [-9.44, -4.72, 11.93], [-7.08, -2.36, 14.79], [-9.44, -4.72, 15.16], [-9.44, -2.36, 17.47], [-7.08, -4.72, 17.47], [-7.08, -2.36, 17.47], [-9.44, -4.72, 19.79], [-7.08, -2.36, 20.16], [-9.44, -4.72, 23.02], [-7.08, -2.36, 23.39], [-7.14, -4.74, 25.72], [-9.43, -2.39, 25.69], [-9.44, -4.74, 25.36], [-7.08, -2.36, 28.0], [-4.6, -0.22, 29.18], [-4.72, -4.72, 6.71], [-2.37, -2.36, 6.86], [-2.36, -4.72, 9.24], [-4.72, -2.36, 9.24], [-4.72, -4.72, 9.17], [-2.36, -2.36, 11.56], [-4.72, -4.72, 11.93], [-2.36, -2.36, 14.79], [-4.72, -4.72, 15.16], [-4.72, -2.36, 17.47], [-2.36, -4.72, 17.47], [-2.36, -2.36, 17.47], [-4.72, -4.72, 19.79], [-2.36, -2.36, 20.16], [-4.72, -4.72, 23.02], [-2.36, -2.36, 23.39], [-11.76, -4.75, 25.69], [-4.73, -2.33, 25.69], [-4.73, -4.73, 25.69], [-2.36, -2.36, 27.85], [-4.72, -9.4, 28.29], [-9.45, -9.44, 6.71], [-7.09, -7.08, 6.86], [-2.36, -0.0, 9.24], [-9.44, -7.08, 9.24], [-4.72, -0.0, 9.17], [-7.08, -7.08, 11.56], [-4.72, 0.0, 11.93], [-7.08, -7.08, 14.79], [-4.72, 0.0, 15.16], [-9.44, -7.08, 17.47], [-2.36, 0.0, 17.47], [-7.08, -7.08, 17.47], [-4.72, 0.0, 19.79], [-7.08, -7.08, 20.16], [-4.72, 0.0, 23.02], [-7.08, -7.08, 23.39], [-7.13, -9.41, 25.69], [-9.44, -7.08, 25.77], [-9.44, -9.43, 25.36], [-7.15, -7.04, 28.11], [-4.72, -4.77, 28.29], [-4.72, -9.44, 6.71], [-11.81, -7.08, 6.86], [-7.09, -0.0, 9.24], [-4.72, -7.08, 9.24], [-0.0, -0.0, 9.17], [-11.8, -7.08, 11.56], [0.0, 0.0, 11.93], [-11.8, -7.08, 14.79], [0.0, 0.0, 15.16], [-4.72, -7.08, 17.47], [-7.08, 0.0, 17.47], [-11.8, -7.08, 17.47], [0.0, 0.0, 19.79], [-11.8, -7.08, 20.16], [0.0, 0.0, 23.02], [-11.8, -7.08, 23.39], [-11.75, -9.42, 25.72], [-4.72, -7.08, 25.69], [-14.16, -9.44, 25.69], [-11.73, -7.12, 28.12], [-9.56, -4.51, 29.17], [-4.3, -2.27, 49.15], [-10.13, -1.86, 49.29], [-4.61, -0.4, 48.21], [-9.45, -0.6, 48.38], [-5.77, -3.19, 47.2], [-8.31, -1.77, 47.58], [-6.12, -0.24, 46.89], [-8.1, -4.33, 46.74], [-7.14, -2.3, 45.93], [-2.38, -2.32, 45.93], [-8.0, -0.33, 45.07], [-6.23, -4.48, 44.88], [-8.54, -2.79, 44.45], [-5.63, -1.89, 44.47], [-4.72, -3.93, 43.54], [-4.72, -0.79, 43.54], [-10.37, -2.85, 42.61], [-3.78, -1.88, 42.61], [-6.14, -3.45, 42.08], [-8.01, -1.27, 42.08], [-2.36, -2.36, 41.15], [-7.08, -2.36, 41.16], [-8.0, -3.45, 40.22], [-6.16, -1.27, 40.22], [-3.8, -2.85, 39.7], [-10.36, -1.88, 39.7], [-9.44, -3.93, 38.77], [-4.72, -3.94, 38.76], [-5.65, -2.85, 37.83], [-8.5, -1.88, 37.84], [-6.14, -0.3, 37.31], [-8.01, -4.42, 37.31], [-7.08, -2.36, 36.37], [-2.36, -2.36, 36.38], [-7.98, -0.38, 35.46], [-6.18, -4.35, 35.46], [-8.47, -2.94, 34.75], [-5.7, -1.78, 34.75], [-9.3, -1.01, 34.01], [-4.83, -0.6, 33.83], [-10.22, -3.08, 32.85], [-3.93, -1.64, 32.86], [-6.05, -3.3, 32.22], [-8.1, -1.42, 32.22], [-12.18, -8.82, 31.59], [-7.08, -2.36, 31.18], [-7.93, -3.9, 30.68], [-6.23, -0.82, 30.68], [-9.02, -5.41, 49.15], [-5.41, -5.01, 49.29], [-9.33, -3.55, 48.21], [-4.73, -3.75, 48.38], [-10.49, -6.34, 47.2], [-3.59, -4.92, 47.58], [-10.84, -3.39, 46.89], [-12.82, -7.48, 46.74], [-11.86, -5.44, 45.93], [-7.1, -5.47, 45.93], [-3.28, -3.48, 45.07], [-10.95, -7.63, 44.88], [-3.82, -5.94, 44.45], [-10.35, -5.04, 44.47], [-9.44, -7.08, 43.54], [-9.44, -3.94, 43.54], [-5.65, -5.99, 42.61], [-8.5, -5.03, 42.61], [-10.87, -6.6, 42.08], [-3.29, -4.42, 42.08], [-7.08, -5.51, 41.15], [-11.8, -5.51, 41.16], [-12.72, -6.6, 40.22], [-10.89, -4.42, 40.22], [-8.53, -5.99, 39.7], [-5.64, -5.02, 39.7], [-4.72, -7.08, 38.77], [-9.44, -7.08, 38.76], [-10.37, -5.99, 37.83], [-3.78, -5.03, 37.84], [-10.87, -3.45, 37.31], [-12.73, -7.57, 37.31], [-11.8, -5.51, 36.37], [-7.08, -5.51, 36.38], [-3.29, -3.46, 35.42], [-10.85, -7.55, 35.48], [-3.66, -6.2, 34.94], [-10.35, -5.13, 34.74], [-4.85, -3.72, 34.01], [-9.32, -4.13, 33.82], [-5.48, -5.73, 33.18], [-8.48, -5.4, 32.97], [-11.97, -6.7, 31.69], [-3.33, -4.13, 32.64], [-2.36, -2.36, 31.81], [-3.16, -5.19, 31.28], [-4.74, -5.22, 30.53], [-11.47, -4.13, 30.51], [-4.3, -8.56, 49.15], [-10.13, -8.16, 49.29], [-4.61, -6.7, 48.21], [-9.45, -6.9, 48.38], [-1.05, -0.04, 47.2], [-8.31, -8.07, 47.58], [-6.12, -6.54, 46.89], [-3.38, -1.18, 46.74], [-7.14, -8.59, 45.93], [-11.82, -8.61, 45.93], [-8.0, -6.63, 45.07], [-1.51, -1.34, 44.88], [-8.54, -9.09, 44.45], [-5.63, -8.19, 44.47], [-9.44, -0.79, 43.54], [-4.72, -7.08, 43.54], [-10.37, -9.14, 42.61], [-13.23, -8.18, 42.61], [-1.42, -0.3, 42.08], [-8.01, -7.57, 42.08], [-11.8, -8.66, 41.15], [-7.08, -8.66, 41.16], [-3.28, -0.3, 40.22], [-6.16, -7.57, 40.22], [-13.25, -9.14, 39.7], [-10.36, -8.17, 39.7], [-4.72, -0.79, 38.77], [-9.44, -0.79, 38.76], [-5.65, -9.14, 37.83], [-8.5, -8.18, 37.84], [-6.14, -6.6, 37.31], [-3.29, -1.27, 37.31], [-7.08, -8.66, 36.37], [-11.8, -8.66, 36.38], [-8.04, -6.61, 35.48], [-1.43, -1.27, 35.41], [-8.54, -9.04, 34.75], [-5.79, -7.96, 34.94], [-9.44, -7.09, 34.14], [-4.72, -7.08, 34.0], [-10.39, -8.77, 32.98], [-13.4, -8.44, 33.19], [-1.39, -0.6, 32.64], [-6.92, -7.46, 31.69], [-6.71, -5.35, 31.58], [-6.28, -8.98, 31.28], [-2.69, -0.6, 30.51], [-4.7, -8.95, 30.54]], "relaxed_positions_A": [[-9.45, -4.72, 6.71], [-7.09, -2.36, 6.86], [-7.09, -4.72, 9.24], [-9.44, -2.36, 9.24], [-9.44, -4.72, 9.17], [-7.08, -2.36, 11.56], [-9.44, -4.72, 11.93], [-7.08, -2.36, 14.79], [-9.44, -4.72, 15.16], [-9.44, -2.36, 17.47], [-7.08, -4.72, 17.47], [-7.08, -2.36, 17.47], [-9.44, -4.72, 19.79], [-7.08, -2.36, 20.16], [-9.44, -4.72, 23.02], [-7.08, -2.36, 23.39], [-7.14, -4.75, 25.72], [-9.45, -2.39, 25.68], [-9.44, -4.73, 25.37], [-7.08, -2.36, 28.03], [-4.6, -0.21, 29.15], [-4.72, -4.72, 6.71], [-2.37, -2.36, 6.86], [-2.36, -4.72, 9.24], [-4.72, -2.36, 9.24], [-4.72, -4.72, 9.17], [-2.36, -2.36, 11.56], [-4.72, -4.72, 11.93], [-2.36, -2.36, 14.79], [-4.72, -4.72, 15.16], [-4.72, -2.36, 17.47], [-2.36, -4.72, 17.47], [-2.36, -2.36, 17.47], [-4.72, -4.72, 19.79], [-2.36, -2.36, 20.16], [-4.72, -4.72, 23.02], [-2.36, -2.36, 23.39], [-11.75, -4.76, 25.69], [-4.71, -2.33, 25.68], [-4.73, -4.73, 25.72], [-2.36, -2.36, 27.86], [-4.75, -9.38, 28.26], [-9.45, -9.44, 6.71], [-7.09, -7.08, 6.86], [-2.36, -0.0, 9.24], [-9.44, -7.08, 9.24], [-4.72, -0.0, 9.17], [-7.08, -7.08, 11.56], [-4.72, 0.0, 11.93], [-7.08, -7.08, 14.79], [-4.72, 0.0, 15.16], [-9.44, -7.08, 17.47], [-2.36, 0.0, 17.47], [-7.08, -7.08, 17.47], [-4.72, 0.0, 19.79], [-7.08, -7.08, 20.16], [-4.72, 0.0, 23.02], [-7.08, -7.08, 23.39], [-7.14, -9.41, 25.7], [-9.44, -7.08, 25.75], [-9.44, -9.43, 25.37], [-7.16, -7.03, 28.13], [-4.7, -4.78, 28.26], [-4.72, -9.44, 6.71], [-11.81, -7.08, 6.86], [-7.09, -0.0, 9.24], [-4.72, -7.08, 9.24], [-0.0, -0.0, 9.17], [-11.8, -7.08, 11.56], [0.0, 0.0, 11.93], [-11.8, -7.08, 14.79], [0.0, 0.0, 15.16], [-4.72, -7.08, 17.47], [-7.08, 0.0, 17.47], [-11.8, -7.08, 17.47], [0.0, 0.0, 19.79], [-11.8, -7.08, 20.16], [0.0, 0.0, 23.02], [-11.8, -7.08, 23.39], [-11.75, -9.42, 25.72], [-4.72, -7.08, 25.69], [-14.16, -9.43, 25.72], [-11.72, -7.13, 28.13], [-9.56, -4.52, 29.15], [-4.3, -2.27, 49.08], [-10.13, -1.86, 49.22], [-4.61, -0.4, 48.14], [-9.45, -0.6, 48.31], [-5.77, -3.19, 47.13], [-8.31, -1.77, 47.51], [-6.12, -0.25, 46.82], [-8.1, -4.33, 46.67], [-7.14, -2.3, 45.86], [-2.38, -2.32, 45.86], [-8.01, -0.33, 45.0], [-6.23, -4.48, 44.81], [-8.54, -2.79, 44.38], [-5.63, -1.89, 44.4], [-4.72, -3.94, 43.47], [-4.72, -0.79, 43.47], [-10.37, -2.85, 42.54], [-3.78, -1.88, 42.54], [-6.15, -3.45, 42.01], [-8.01, -1.27, 42.01], [-2.36, -2.36, 41.08], [-7.08, -2.36, 41.09], [-8.0, -3.45, 40.15], [-6.17, -1.27, 40.14], [-3.8, -2.85, 39.63], [-10.36, -1.88, 39.63], [-9.44, -3.94, 38.7], [-4.72, -3.94, 38.69], [-5.65, -2.85, 37.76], [-8.51, -1.88, 37.77], [-6.15, -0.3, 37.24], [-8.01, -4.42, 37.24], [-7.08, -2.36, 36.3], [-2.36, -2.36, 36.31], [-7.99, -0.37, 35.4], [-6.18, -4.35, 35.4], [-8.46, -2.94, 34.74], [-5.71, -1.78, 34.73], [-9.31, -1.04, 33.91], [-4.84, -0.6, 33.81], [-10.23, -3.05, 32.87], [-3.93, -1.68, 32.87], [-6.04, -3.3, 32.16], [-8.12, -1.42, 32.16], [-12.2, -8.82, 31.52], [-7.08, -2.36, 31.13], [-7.94, -3.91, 30.67], [-6.22, -0.82, 30.67], [-9.02, -5.41, 49.08], [-5.41, -5.01, 49.22], [-9.33, -3.55, 48.14], [-4.73, -3.75, 48.31], [-10.5, -6.34, 47.13], [-3.59, -4.92, 47.51], [-10.84, -3.39, 46.82], [-12.82, -7.48, 46.67], [-11.86, -5.44, 45.86], [-7.1, -5.47, 45.86], [-3.28, -3.48, 45.0], [-10.96, -7.63, 44.81], [-3.82, -5.94, 44.38], [-10.35, -5.04, 44.4], [-9.44, -7.08, 43.47], [-9.44, -3.94, 43.47], [-5.65, -5.99, 42.54], [-8.51, -5.03, 42.54], [-10.87, -6.6, 42.01], [-3.29, -4.42, 42.01], [-7.08, -5.51, 41.08], [-11.8, -5.51, 41.09], [-12.72, -6.6, 40.15], [-10.89, -4.42, 40.14], [-8.53, -5.99, 39.63], [-5.64, -5.02, 39.63], [-4.72, -7.08, 38.7], [-9.44, -7.08, 38.69], [-10.37, -5.99, 37.76], [-3.78, -5.03, 37.77], [-10.87, -3.45, 37.24], [-12.73, -7.57, 37.24], [-11.8, -5.51, 36.3], [-7.08, -5.51, 36.31], [-3.29, -3.46, 35.37], [-10.84, -7.55, 35.44], [-3.65, -6.23, 34.91], [-10.35, -5.14, 34.73], [-4.85, -3.68, 33.91], [-9.33, -4.13, 33.81], [-5.46, -5.72, 33.14], [-8.5, -5.4, 32.95], [-11.97, -6.72, 31.67], [-3.32, -4.12, 32.59], [-2.36, -2.36, 31.76], [-3.15, -5.2, 31.24], [-4.74, -5.22, 30.5], [-11.46, -4.12, 30.49], [-4.3, -8.56, 49.08], [-10.13, -8.16, 49.22], [-4.61, -6.7, 48.14], [-9.45, -6.9, 48.31], [-1.05, -0.04, 47.13], [-8.31, -8.07, 47.51], [-6.12, -6.54, 46.82], [-3.38, -1.18, 46.67], [-7.14, -8.59, 45.86], [-11.82, -8.61, 45.86], [-8.01, -6.63, 45.0], [-1.51, -1.34, 44.81], [-8.54, -9.09, 44.38], [-5.63, -8.19, 44.4], [-9.44, -0.79, 43.47], [-4.72, -7.08, 43.47], [-10.37, -9.14, 42.54], [-13.23, -8.18, 42.54], [-1.42, -0.3, 42.01], [-8.01, -7.57, 42.01], [-11.8, -8.66, 41.08], [-7.08, -8.66, 41.09], [-3.28, -0.3, 40.15], [-6.17, -7.57, 40.14], [-13.25, -9.14, 39.63], [-10.36, -8.17, 39.63], [-4.72, -0.79, 38.7], [-9.44, -0.79, 38.69], [-5.65, -9.14, 37.76], [-8.51, -8.18, 37.77], [-6.15, -6.6, 37.24], [-3.29, -1.27, 37.24], [-7.08, -8.66, 36.3], [-11.8, -8.66, 36.31], [-8.05, -6.62, 35.44], [-1.43, -1.26, 35.37], [-8.54, -9.03, 34.74], [-5.79, -7.94, 34.91], [-9.44, -7.08, 34.06], [-4.72, -7.08, 33.96], [-10.38, -8.77, 32.95], [-13.42, -8.45, 33.15], [-1.4, -0.6, 32.59], [-6.92, -7.45, 31.67], [-6.68, -5.35, 31.52], [-6.29, -8.97, 31.24], [-2.71, -0.6, 30.49], [-4.7, -8.95, 30.5]], "largest_force_eV_per_A": 0.044}, "notes_on_the_results": {"warnings": ["The slab of Ca₄Bi₂O carries a field, by which its levels are put 0.22 eV higher at the interface than in its middle. The values are less sure for that.", "In r²SCAN's narrower gaps the two crystals' bands overlap, so charge that passes between them may make the offsets too small.", "The joined cell has rearranged, moving an atom of O in ScVO₄ by 2.0 Å, and another search could end elsewhere.", "The crystals have begun to react or mix, and the values include that. These atoms have lost at least half of their shortest bonds to their own crystal, and are bonded to the other: 2 Ca of Ca₄Bi₂O (from O to O).", "Alone, the slab of ScVO₄ has rearranged, moving an atom of O by 2.1 Å, much as in the joined cell. Its bare levels are that slab's, and the work is measured against it."]}, "run_times": ["structure search with the learned potential PET-MAD and D3 (228 atoms): 381 s on 16 vCPUs (Intel Xeon).", "r²SCAN+rVV10 potentials and edges of a bulk crystal in our DFT code, 2 runs (7 to 12 atoms): 7 to 9 s each on 16 vCPUs (AMD EPYC, Intel Xeon).", "HSE06 band edges of a bulk crystal in our DFT code, 2 runs (7 to 12 atoms): 7 to 10 s each on 16 vCPUs (AMD EPYC).", "r²SCAN+rVV10 relaxation of a slab in our DFT code, 3 runs (84 to 228 atoms): 107 to 562 s each on 16 vCPUs (Intel Xeon).", "r²SCAN+rVV10 single point of a slab in our DFT code, 3 runs (84 to 228 atoms): 81 to 380 s each on 16 vCPUs (Intel Xeon)."]}